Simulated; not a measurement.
{"material": "Pnma BiF₃(101) on R-3c Ba₃W₂O₉(11-23)", "family": "junctions of semiconductors and insulators", "design": {"substrate": "Ba3W2O9", "film": "BiF3", "fit": 1}, "method": "One abrupt interface between two stoichiometric slabs in vacuum, at 0 K, with the film strained to the substrate. Indices are on the axes of each space group's standard setting. Each crystal was relaxed beforehand in r²SCAN+rVV10 in VASP. The learned potential PET-MAD ranked its faces and endings, and with D3 chose the arrangement, and but for magnetic metals and some other magnets set the film's thinning and inner displacements and each slab's far face, which DFT holds as they are. r²SCAN+rVV10 in our DFT code (PAW, 480 eV, dipole correction) relaxed up to 6 Å on each side of the interface, and the same atoms of each slab alone, for up to three pairs of endings. The values are those of the pair with the highest work of separation less the cost of its two cuts, which is the potential's less what the bare slabs gain in DFT. Band edges are those of the unstrained bulk crystals in HSE06, plus any spin–orbit shift, lined up by the atoms' potentials in each slab's middle, and followed to the interface along any field there. The spin–orbit shifts of BiF₃ are HSE06's own, on that build. They're how far the whole zone's edges move, against the mean potential, when the coupling is turned on. The spin–orbit shifts of Ba₃W₂O₉ are from r²SCAN in VASP.", "check_against_measurements": {"summary": "The valence offsets were compared with published measurements on 103 pairs, whatever face was measured, and the conduction offsets on 40, many of them derived from measured gaps. They were 0.91 and 0.93 eV off (root mean square). Half of the valence offsets were within 0.38 eV, but 19 missed by over 1 eV, and the worst by 3.9 eV. Sorted afterwards, those with a face that is said to be made neutral by a partly filled plane, or with a warning of a field, did no better than predicting no change, and those with a gap of over 6 eV were about 1.2 eV off. The work and the dipole are unchecked. About a fifth of the library was added after this comparison: most of its magnets, ordered alloys and semimetals, every crystal of over 24 atoms, and those with Pr, Nd or a noble gas.", "properties": {"valence offset": {"bar": "missed, with a mean error in a change of 0.92 eV, against a bar of 0.35 and 1.76 for predicting no change", "least_change_taken_as_resolved": "0.95 eV"}, "conduction offset": {"bar": "missed, with a mean error in a change of 0.70 eV, against a bar of 0.35 and 1.42 for predicting no change", "least_change_taken_as_resolved": "0.95 eV"}}}, "warnings": ["Only those faces of Ba₃W₂O₉ that have small cells were tried, so it may have one of lower energy.", "Nothing tests how far the two crystals would react in time, or whether this interface could be grown. Other faces, endings or oxygen contents can give very different values."], "caution": "Some of these results are doubtful; see the notes after them.", "substrate": {"formula": "Ba3W2O9", "space_group": "R-3c", "lattice_lengths_A": [10.1, 10.1, 13.839], "face": "(11-23)", "cells_in_the_ending": 1, "outer_planes_before_relaxing": "O, WO₅ at 0.7 Å, Ba₃WO₃ at 1.8 Å, Ba₃WO₃ at 2.3 Å (the cut goes through a plane of WO₆, and leaves it partly filled, with O)", "on_the_relaxed_bare_face": "each element's outermost atom lies at a depth of 0.0 Å for O, 1.1 Å for W and 1.6 Å for Ba", "hse06_gap_eV": 4.92, "r2scan_rvv10_gap_without_spin_orbit_coupling_eV": 3.89, "spin_orbit_coupling_included": true, "bare_ionisation_energy_eV": 7.41, "bare_electron_affinity_eV": 2.49}, "film": {"formula": "BiF3", "space_group": "Pnma", "lattice_lengths_A": [6.781, 7.146, 4.369], "face": "(101)", "cells_in_the_ending": 1, "outer_planes_before_relaxing": "F, F at 0.5 Å, BiF₂ at 1.2 Å, BiF₂ at 1.8 Å (the cut goes through a plane of F₂, and leaves it partly filled, with F)", "on_the_relaxed_bare_face": "each element's outermost atom lies at a depth of 0.0 Å for F and 1.3 Å for Bi", "note": "The lattice lengths are the unstrained crystal's, and the bare levels the strained film's.", "hse06_gap_eV": 5.42, "r2scan_rvv10_gap_without_spin_orbit_coupling_eV": 5.67, "spin_orbit_coupling_included": true, "bare_ionisation_energy_eV": 9.43, "bare_electron_affinity_eV": 4.02}, "fit": "2 cells of BiF₃(101) on 1 of Ba₃W₂O₉(11-23), with [010] along [01-1-1], in 119.7 Å² and 328 atoms; the film is strained by +4.7% and −0.9% in the plane and −0.8% along its normal", "values": {"valence_offset_eV": -1.01, "conduction_offset_eV": -0.51, "work_of_separation_J_per_m2": 0.91, "shortest_distance_across_A": 2.09, "interface_dipole_eV": 1.01, "alignment": "staggered (type II), with the lower conduction edge in BiF₃ and the higher valence edge in Ba₃W₂O₉"}, "standard_errors": {}, "definitions": {"valence_offset_eV": "The film's valence edge less the substrate's.", "conduction_offset_eV": "The film's conduction edge less the substrate's.", "work_of_separation_J_per_m2": "The energy to part the interface into two relaxed slabs, with the film still strained.", "shortest_distance_across_A": "The shortest distance between an atom of the substrate and one of the film.", "interface_dipole_eV": "How far joining raises the film's levels against the substrate's, from where a common vacuum level puts them."}, "search": ["the learned potential PET-MAD, with D3's dispersion, relaxed 32 placings, and has a work of separation of 0.88 J/m² for this one", "Ba₃W₂O₉ ends, before relaxing and in one cell of its face, in O, WO₅ at 0.7 Å, Ba₃WO₃ at 1.8 Å, Ba₃WO₃ at 2.3 Å (the cut goes through a plane of WO₆, and leaves it partly filled, with O)", "BiF₃ ends, before relaxing and in one cell of its face, in F, F at 0.5 Å, BiF₂ at 1.2 Å, BiF₂ at 1.8 Å (the cut goes through a plane of F₂, and leaves it partly filled, with F)"], "other_endings": [], "bonding": "shortest distance across 2.09 Å (F–W, the film's atom first); contacts within 1.17 times their covalent radii and 0.7 Å of both atoms' shortest: F–W 1.7 per nm² at 2.09–2.37 Å, Bi–O 4.2 per nm² at 2.17–2.38 Å, F–Ba 8.4 per nm² at 2.59–2.96 Å", "structure": {"cell_A": [[7.435, 0.0, 0.0], [-0.575, 16.093, 0.0], [0.0, 0.0, 53.76]], "symbols": "O W O O O O O Ba O Ba Ba W O O O O W Ba Ba O Ba O O O O O O W W O O O O O O Ba O Ba Ba W O O O O W Ba Ba O Ba O O O O O O W W O O O O O O Ba O Ba Ba W O O O O W Ba Ba O Ba O O O O O O W W O O O O O O Ba O Ba Ba W O O O O W Ba Ba O Ba O O O O O O W W O O O O O O Ba O Ba Ba W O O O O W Ba Ba O Ba O O O O O O W W O O O O O O Ba O Ba Ba W O O O O W Ba Ba O Ba O O O O O W O F F F F Bi F F Bi Bi F F Bi F F F F F F F F Bi F F Bi Bi F F Bi F F F F F F F F Bi F F Bi Bi F F Bi F F F F F F F F Bi F F Bi Bi F F Bi F F F F F F F F Bi F F Bi Bi F F Bi F F F F F F F F Bi F F Bi Bi F F Bi F F F F F F F F Bi F F Bi Bi F F Bi F F F F F F F F Bi F F Bi Bi F F Bi F F F F F F F F Bi F F Bi Bi F F Bi F F F F F F F F Bi F F Bi Bi F F Bi F F F F", "substrate_atoms": 168, "positions_from_the_learned_potential_A": [[3.88, 14.63, 6.73], [2.54, 15.01, 7.84], [2.79, 0.66, 7.95], [1.09, 14.01, 7.61], [3.67, 3.43, 8.01], [4.86, 6.16, 8.21], [-0.32, 11.53, 8.43], [5.94, 13.72, 8.27], [4.73, 10.42, 8.83], [3.36, 8.24, 9.4], [1.24, 2.84, 9.14], [4.27, 4.71, 9.09], [7.2, 0.21, 9.22], [2.37, 5.43, 9.32], [0.39, 9.07, 9.16], [3.26, 14.51, 9.41], [6.4, 10.2, 9.55], [7.0, 6.66, 9.94], [1.84, 12.05, 9.77], [5.88, 3.95, 9.6], [4.69, 1.32, 9.9], [3.37, 3.56, 10.74], [4.35, 5.9, 10.86], [5.69, 8.72, 10.61], [6.91, 11.18, 11.01], [2.02, 0.73, 10.85], [0.39, 14.21, 10.74], [-0.16, 15.94, 10.87], [2.47, 5.32, 11.38], [1.94, 7.06, 11.45], [0.88, 4.43, 11.37], [2.9, 9.93, 11.48], [4.11, 12.49, 11.56], [6.99, 1.62, 11.55], [5.44, 15.37, 11.52], [5.59, 3.98, 12.51], [4.51, 1.24, 12.6], [2.7, 14.68, 12.67], [0.4, 9.36, 12.67], [3.61, 11.14, 12.65], [6.71, 6.64, 12.69], [1.71, 11.99, 12.76], [0.01, 15.85, 12.97], [3.06, 5.02, 13.07], [6.11, 0.57, 13.12], [6.45, 13.12, 13.0], [1.82, 2.37, 13.15], [5.18, 10.41, 13.17], [4.18, 7.73, 13.2], [2.72, 10.13, 14.24], [3.72, 12.48, 14.24], [5.04, 15.32, 14.24], [6.74, 1.84, 14.25], [1.5, 7.25, 14.34], [0.4, 4.63, 14.35], [-0.09, 6.38, 14.36], [1.81, 11.91, 14.82], [1.33, 13.65, 14.84], [0.22, 11.04, 14.85], [2.99, 0.35, 14.94], [4.12, 2.96, 14.95], [6.44, 8.15, 14.95], [5.44, 5.8, 14.95], [4.99, 10.55, 15.99], [3.94, 7.84, 15.99], [2.72, 5.15, 16.02], [-0.12, 15.93, 16.02], [3.63, 1.62, 16.07], [6.14, 13.22, 16.09], [1.72, 2.44, 16.15], [0.0, 6.34, 16.44], [2.45, 11.64, 16.5], [5.53, 7.15, 16.53], [6.44, 3.62, 16.57], [1.27, 8.94, 16.57], [5.22, 0.94, 16.6], [3.6, 14.31, 16.6], [2.72, 0.62, 17.64], [3.72, 2.97, 17.64], [5.04, 5.81, 17.65], [6.17, 8.42, 17.66], [0.93, 13.83, 17.74], [-0.18, 11.21, 17.75], [6.77, 12.96, 17.77], [1.81, 2.4, 18.23], [1.33, 4.14, 18.24], [0.22, 1.53, 18.25], [2.42, 6.94, 18.34], [3.54, 9.55, 18.35], [5.86, 14.74, 18.35], [4.86, 12.39, 18.35], [4.99, 1.04, 19.4], [3.36, 14.42, 19.4], [2.15, 11.73, 19.43], [-0.12, 6.42, 19.43], [3.06, 8.21, 19.47], [6.14, 3.71, 19.5], [1.15, 9.02, 19.56], [6.87, 12.92, 19.84], [2.45, 2.13, 19.91], [4.96, 13.74, 19.93], [5.86, 10.21, 19.97], [0.69, 15.52, 19.97], [4.65, 7.52, 20.01], [3.6, 4.8, 20.01], [2.15, 7.21, 21.05], [3.15, 9.55, 21.05], [4.47, 12.4, 21.05], [5.59, 15.0, 21.06], [0.93, 4.32, 21.15], [7.26, 1.7, 21.16], [6.77, 3.45, 21.17], [1.24, 8.98, 21.63], [0.75, 10.73, 21.65], [7.08, 8.11, 21.66], [1.84, 13.52, 21.75], [3.54, 0.04, 21.76], [5.86, 5.23, 21.76], [4.86, 2.88, 21.76], [4.41, 7.65, 22.83], [3.4, 4.95, 22.85], [2.16, 2.19, 22.8], [6.74, 13.0, 22.85], [2.49, 14.79, 22.87], [5.52, 10.28, 22.97], [0.58, 15.63, 22.92], [6.88, 3.42, 23.24], [1.86, 8.69, 23.31], [4.99, 4.23, 23.37], [5.87, 0.71, 23.37], [0.71, 6.01, 23.38], [4.06, 14.07, 23.38], [2.98, 11.36, 23.45], [1.54, 13.79, 24.41], [3.17, 0.04, 24.42], [4.47, 2.89, 24.48], [5.65, 5.46, 24.52], [0.31, 10.91, 24.64], [6.65, 8.3, 24.65], [6.16, 10.06, 24.65], [0.62, 15.54, 25.0], [0.78, 1.23, 25.06], [6.44, 14.72, 24.99], [1.89, 4.06, 25.21], [3.06, 6.66, 25.48], [5.22, 11.78, 25.22], [4.19, 9.41, 25.21], [3.77, 14.07, 26.11], [2.69, 11.41, 26.19], [1.45, 8.73, 26.45], [6.71, 3.56, 26.44], [2.33, 5.28, 26.43], [5.69, 0.92, 26.29], [0.67, 6.12, 26.52], [6.14, 9.95, 26.7], [1.28, 15.31, 26.63], [4.27, 10.69, 26.77], [5.32, 7.27, 26.82], [0.09, 12.59, 27.11], [4.06, 4.68, 27.13], [2.97, 1.82, 26.64], [1.72, 4.18, 27.95], [3.61, 9.51, 27.97], [4.73, 12.1, 27.88], [6.77, 1.92, 28.49], [6.21, 14.87, 27.79], [5.98, 0.32, 27.95], [3.66, 16.03, 28.22], [7.04, 10.4, 47.03], [-0.23, 6.61, 46.55], [2.07, 8.38, 46.12], [4.84, 8.29, 46.14], [6.98, 12.21, 45.71], [1.96, 12.96, 45.51], [4.62, 12.89, 45.54], [7.09, 8.46, 45.49], [3.38, 7.14, 44.96], [0.97, 10.75, 44.78], [5.67, 10.67, 44.81], [3.3, 11.42, 44.39], [1.11, 7.11, 44.11], [5.84, 7.08, 44.09], [3.39, 8.89, 43.61], [6.97, 12.75, 43.52], [3.54, 5.16, 43.14], [7.1, 9.05, 42.88], [2.04, 10.88, 42.39], [4.63, 10.88, 42.43], [7.17, 6.74, 42.16], [2.16, 7.3, 41.68], [4.78, 7.32, 41.66], [7.04, 11.01, 41.68], [3.36, 9.33, 41.25], [0.84, 13.08, 41.2], [5.63, 13.06, 41.23], [3.52, 5.62, 40.75], [0.97, 9.5, 40.53], [5.73, 9.51, 40.49], [3.31, 11.28, 39.92], [7.15, 7.14, 39.85], [3.46, 7.55, 39.42], [-0.41, 11.46, 39.33], [2.2, 5.17, 38.75], [4.89, 5.18, 38.77], [7.1, 9.06, 38.5], [2.04, 9.66, 38.03], [4.7, 9.68, 38.03], [-0.19, 5.35, 38.0], [3.28, 11.69, 37.61], [1.05, 7.4, 37.56], [5.83, 7.37, 37.59], [3.43, 7.98, 37.11], [0.89, 11.86, 36.89], [5.64, 11.87, 36.85], [3.51, 5.6, 36.28], [7.07, 9.5, 36.2], [3.37, 9.91, 35.77], [-0.2, 5.78, 35.69], [2.11, 7.54, 35.1], [4.8, 7.55, 35.12], [7.01, 11.43, 34.85], [1.96, 12.03, 34.38], [4.61, 12.04, 34.38], [-0.27, 7.71, 34.36], [3.49, 5.94, 33.93], [0.96, 9.73, 33.92], [5.7, 9.74, 33.9], [3.38, 10.34, 33.48], [1.03, 6.14, 33.21], [5.83, 6.23, 33.09], [3.39, 7.91, 32.55], [6.99, 11.88, 32.56], [3.28, 12.24, 32.16], [-0.28, 8.14, 32.02], [1.95, 9.85, 31.16], [4.54, 9.88, 31.3], [7.19, 5.74, 31.24], [2.16, 6.31, 30.76], [4.88, 6.42, 30.5], [-0.19, 9.82, 30.38], [3.45, 8.17, 30.26], [0.77, 12.22, 30.21], [5.63, 12.05, 30.29], [3.42, 12.19, 29.79], [0.88, 8.14, 29.48], [5.72, 8.52, 29.27], [0.82, 10.43, 28.4], [2.98, 6.73, 28.21], [7.33, 2.35, 47.03], [-0.52, 14.66, 46.55], [2.36, 0.33, 46.12], [5.13, 0.25, 46.14], [7.26, 4.16, 45.71], [2.24, 4.91, 45.51], [4.9, 4.84, 45.54], [7.38, 0.41, 45.49], [3.09, 15.18, 44.96], [1.25, 2.7, 44.78], [5.96, 2.63, 44.81], [3.59, 3.37, 44.39], [0.82, 15.16, 44.11], [5.56, 15.13, 44.09], [3.68, 0.84, 43.61], [7.26, 4.71, 43.52], [3.25, 13.21, 43.14], [7.39, 1.0, 42.88], [2.33, 2.84, 42.39], [4.92, 2.84, 42.43], [6.88, 14.79, 42.16], [1.87, 15.35, 41.68], [4.49, 15.36, 41.66], [7.33, 2.96, 41.68], [3.65, 1.28, 41.25], [1.13, 5.03, 41.2], [5.92, 5.01, 41.23], [3.23, 13.67, 40.75], [1.26, 1.45, 40.53], [6.02, 1.47, 40.49], [3.59, 3.23, 39.92], [6.87, 15.18, 39.85], [3.17, 15.6, 39.42], [-0.12, 3.42, 39.33], [1.91, 13.22, 38.75], [4.6, 13.23, 38.77], [7.38, 1.02, 38.5], [2.33, 1.62, 38.03], [4.99, 1.63, 38.03], [-0.47, 13.4, 38.0], [3.57, 3.65, 37.61], [0.76, 15.44, 37.56], [5.54, 15.42, 37.59], [3.14, 16.03, 37.11], [1.18, 3.81, 36.89], [5.93, 3.83, 36.85], [3.22, 13.64, 36.28], [7.36, 1.45, 36.2], [3.66, 1.86, 35.77], [-0.49, 13.82, 35.69], [1.82, 15.58, 35.1], [4.51, 15.59, 35.12], [7.3, 3.38, 34.85], [2.24, 3.98, 34.38], [4.9, 3.99, 34.38], [-0.56, 15.76, 34.36], [3.21, 14.06, 33.99], [1.23, 1.73, 33.98], [6.06, 1.69, 33.93], [3.67, 2.32, 33.42], [0.74, 14.14, 33.22], [5.49, 14.23, 33.17], [3.12, 15.95, 32.72], [7.07, 3.9, 32.51], [3.61, 4.27, 32.17], [0.11, 0.08, 32.16], [2.29, 1.87, 31.57], [5.02, 1.94, 31.47], [6.93, 13.7, 31.31], [1.51, 14.59, 30.72], [4.08, 14.1, 30.35], [7.25, 2.04, 30.69], [3.39, 0.26, 30.38], [1.24, 3.98, 30.53], [6.13, 4.11, 30.0], [3.23, 4.49, 29.46], [1.51, 0.8, 29.37], [6.14, 0.07, 30.04], [3.71, 2.36, 29.11], [2.36, 13.35, 28.27]], "relaxed_positions_A": [[3.88, 14.63, 6.73], [2.54, 15.01, 7.84], [2.79, 0.66, 7.95], [1.09, 14.01, 7.61], [3.67, 3.43, 8.01], [4.86, 6.16, 8.21], [-0.32, 11.53, 8.43], [5.94, 13.72, 8.27], [4.73, 10.42, 8.83], [3.36, 8.24, 9.4], [1.24, 2.84, 9.14], [4.27, 4.71, 9.09], [7.2, 0.21, 9.22], [2.37, 5.43, 9.32], [0.39, 9.07, 9.16], [3.26, 14.51, 9.41], [6.4, 10.2, 9.55], [7.0, 6.66, 9.94], [1.84, 12.05, 9.77], [5.88, 3.95, 9.6], [4.69, 1.32, 9.9], [3.37, 3.56, 10.74], [4.35, 5.9, 10.86], [5.69, 8.72, 10.61], [6.91, 11.18, 11.01], [2.02, 0.73, 10.85], [0.39, 14.21, 10.74], [-0.16, 15.94, 10.87], [2.47, 5.32, 11.38], [1.94, 7.06, 11.45], [0.88, 4.43, 11.37], [2.9, 9.93, 11.48], [4.11, 12.49, 11.56], [6.99, 1.62, 11.55], [5.44, 15.37, 11.52], [5.59, 3.98, 12.51], [4.51, 1.24, 12.6], [2.7, 14.68, 12.67], [0.4, 9.36, 12.67], [3.61, 11.14, 12.65], [6.71, 6.64, 12.69], [1.71, 11.99, 12.76], [0.01, 15.85, 12.97], [3.06, 5.02, 13.07], [6.11, 0.57, 13.12], [6.45, 13.12, 13.0], [1.82, 2.37, 13.15], [5.18, 10.41, 13.17], [4.18, 7.73, 13.2], [2.72, 10.13, 14.24], [3.72, 12.48, 14.24], [5.04, 15.32, 14.24], [6.74, 1.84, 14.25], [1.5, 7.25, 14.34], [0.4, 4.63, 14.35], [-0.09, 6.38, 14.36], [1.81, 11.91, 14.82], [1.33, 13.65, 14.84], [0.22, 11.04, 14.85], [2.99, 0.35, 14.94], [4.12, 2.96, 14.95], [6.44, 8.15, 14.95], [5.44, 5.8, 14.95], [4.99, 10.55, 15.99], [3.94, 7.84, 15.99], [2.72, 5.15, 16.02], [-0.12, 15.93, 16.02], [3.63, 1.62, 16.07], [6.14, 13.22, 16.09], [1.72, 2.44, 16.15], [0.0, 6.34, 16.44], [2.45, 11.64, 16.5], [5.53, 7.15, 16.53], [6.44, 3.62, 16.57], [1.27, 8.94, 16.57], [5.22, 0.94, 16.6], [3.6, 14.31, 16.6], [2.72, 0.62, 17.64], [3.72, 2.97, 17.64], [5.04, 5.81, 17.65], [6.17, 8.42, 17.66], [0.93, 13.83, 17.74], [-0.18, 11.21, 17.75], [6.77, 12.96, 17.77], [1.81, 2.4, 18.23], [1.33, 4.14, 18.24], [0.22, 1.53, 18.25], [2.42, 6.94, 18.34], [3.54, 9.55, 18.35], [5.86, 14.74, 18.35], [4.86, 12.39, 18.35], [4.99, 1.04, 19.4], [3.36, 14.42, 19.4], [2.15, 11.73, 19.43], [-0.12, 6.42, 19.43], [3.06, 8.21, 19.47], [6.14, 3.71, 19.5], [1.15, 9.02, 19.56], [6.87, 12.92, 19.84], [2.45, 2.13, 19.91], [4.96, 13.74, 19.93], [5.86, 10.21, 19.97], [0.69, 15.52, 19.97], [4.65, 7.52, 20.01], [3.6, 4.8, 20.01], [2.15, 7.21, 21.05], [3.15, 9.55, 21.05], [4.47, 12.4, 21.05], [5.59, 15.0, 21.06], [0.93, 4.32, 21.15], [7.26, 1.7, 21.16], [6.77, 3.45, 21.17], [1.24, 8.98, 21.63], [0.75, 10.73, 21.65], [7.08, 8.11, 21.66], [1.84, 13.52, 21.75], [3.54, 0.04, 21.76], [5.86, 5.23, 21.76], [4.86, 2.88, 21.76], [4.42, 7.65, 22.83], [3.39, 4.96, 22.85], [2.16, 2.2, 22.8], [6.73, 12.99, 22.83], [2.49, 14.78, 22.87], [5.53, 10.23, 22.94], [0.56, 15.63, 22.93], [6.87, 3.42, 23.26], [1.87, 8.69, 23.3], [4.97, 4.24, 23.36], [5.85, 0.71, 23.36], [0.73, 6.03, 23.38], [4.07, 14.07, 23.38], [2.99, 11.35, 23.43], [1.54, 13.78, 24.4], [3.15, 0.04, 24.42], [4.46, 2.92, 24.48], [5.64, 5.47, 24.51], [0.32, 10.92, 24.58], [6.69, 8.3, 24.66], [6.19, 10.05, 24.62], [0.6, 15.54, 24.98], [0.75, 1.22, 25.07], [6.44, 14.7, 24.99], [1.86, 4.07, 25.24], [3.02, 6.65, 25.51], [5.22, 11.76, 25.15], [4.23, 9.37, 25.22], [3.73, 14.05, 26.11], [2.7, 11.34, 26.16], [1.42, 8.76, 26.59], [6.67, 3.52, 26.37], [2.3, 5.28, 26.48], [5.64, 0.92, 26.26], [0.64, 6.1, 26.63], [6.18, 9.99, 26.68], [1.28, 15.28, 26.6], [4.29, 10.67, 26.74], [5.32, 7.24, 26.83], [0.07, 12.6, 26.98], [4.09, 4.73, 27.17], [2.89, 1.79, 26.72], [1.79, 4.12, 27.98], [3.65, 9.54, 28.0], [4.75, 12.12, 27.79], [6.84, 1.88, 28.42], [6.21, 14.87, 27.72], [5.98, 0.32, 27.91], [3.66, 15.98, 28.21], [7.11, 10.37, 46.99], [-0.16, 6.58, 46.51], [2.14, 8.35, 46.08], [4.91, 8.27, 46.1], [7.05, 12.18, 45.67], [2.02, 12.93, 45.47], [4.68, 12.86, 45.5], [7.16, 8.43, 45.45], [3.45, 7.11, 44.92], [1.04, 10.72, 44.74], [5.74, 10.64, 44.77], [3.37, 11.39, 44.35], [1.18, 7.09, 44.07], [5.91, 7.05, 44.05], [3.46, 8.86, 43.57], [7.04, 12.72, 43.48], [3.61, 5.14, 43.1], [7.17, 9.02, 42.84], [2.11, 10.85, 42.35], [4.7, 10.85, 42.39], [7.24, 6.71, 42.12], [2.23, 7.28, 41.64], [4.85, 7.29, 41.62], [7.11, 10.98, 41.64], [3.43, 9.3, 41.21], [0.91, 13.05, 41.16], [5.7, 13.03, 41.19], [3.59, 5.59, 40.71], [1.04, 9.47, 40.49], [5.8, 9.48, 40.45], [3.38, 11.25, 39.88], [7.22, 7.11, 39.8], [3.53, 7.52, 39.38], [-0.34, 11.43, 39.29], [2.27, 5.15, 38.71], [4.96, 5.16, 38.73], [7.17, 9.04, 38.45], [2.11, 9.64, 37.98], [4.77, 9.65, 37.99], [-0.12, 5.33, 37.96], [3.35, 11.66, 37.57], [1.12, 7.37, 37.52], [5.9, 7.34, 37.55], [3.5, 7.95, 37.07], [0.96, 11.83, 36.85], [5.71, 11.84, 36.81], [3.58, 5.57, 36.24], [7.14, 9.47, 36.16], [3.44, 9.88, 35.73], [-0.13, 5.75, 35.65], [2.18, 7.51, 35.06], [4.87, 7.52, 35.08], [7.08, 11.4, 34.81], [2.03, 12.0, 34.34], [4.68, 12.01, 34.34], [-0.2, 7.69, 34.32], [3.58, 5.9, 33.91], [0.99, 9.7, 33.87], [5.75, 9.71, 33.9], [3.48, 10.32, 33.41], [1.06, 6.07, 33.16], [5.87, 6.19, 33.05], [3.5, 7.86, 32.52], [6.9, 11.87, 32.56], [3.44, 12.22, 32.14], [-0.2, 8.07, 31.97], [2.11, 9.85, 31.25], [4.69, 9.89, 31.31], [7.28, 5.7, 31.23], [2.19, 6.34, 30.76], [4.95, 6.42, 30.26], [-0.14, 9.88, 30.42], [3.44, 8.16, 30.26], [1.1, 12.28, 30.59], [5.89, 12.0, 30.07], [3.47, 12.11, 29.78], [1.09, 8.3, 29.45], [5.93, 8.64, 29.23], [0.76, 10.64, 28.53], [2.93, 6.78, 28.2], [7.4, 2.32, 46.99], [-0.45, 14.63, 46.51], [2.43, 0.3, 46.08], [5.2, 0.22, 46.1], [7.33, 4.13, 45.67], [2.31, 4.88, 45.47], [4.97, 4.82, 45.5], [7.45, 0.39, 45.45], [3.16, 15.16, 44.92], [1.32, 2.67, 44.74], [6.03, 2.6, 44.77], [3.66, 3.34, 44.35], [0.89, 15.13, 44.07], [5.62, 15.1, 44.05], [3.75, 0.81, 43.57], [7.33, 4.68, 43.48], [3.32, 13.18, 43.1], [7.46, 0.97, 42.84], [2.4, 2.81, 42.35], [4.99, 2.81, 42.39], [6.95, 14.76, 42.12], [1.94, 15.32, 41.64], [4.56, 15.34, 41.62], [7.4, 2.94, 41.64], [3.72, 1.26, 41.21], [1.2, 5.01, 41.16], [5.98, 4.98, 41.19], [3.3, 13.64, 40.71], [1.33, 1.42, 40.49], [6.09, 1.44, 40.45], [3.66, 3.21, 39.88], [6.94, 15.16, 39.8], [3.24, 15.57, 39.38], [-0.05, 3.39, 39.29], [1.98, 13.19, 38.71], [4.67, 13.2, 38.73], [7.45, 0.99, 38.45], [2.4, 1.59, 37.98], [5.05, 1.6, 37.99], [-0.4, 13.37, 37.96], [3.64, 3.62, 37.57], [0.83, 15.41, 37.52], [5.61, 15.39, 37.55], [3.21, 16.0, 37.07], [1.24, 3.78, 36.85], [6.0, 3.8, 36.81], [3.29, 13.61, 36.24], [7.43, 1.42, 36.16], [3.73, 1.84, 35.73], [-0.42, 13.8, 35.65], [1.89, 15.55, 35.06], [4.58, 15.56, 35.08], [7.37, 3.35, 34.81], [2.31, 3.95, 34.34], [4.97, 3.96, 34.34], [-0.49, 15.73, 34.32], [3.29, 14.03, 33.96], [1.3, 1.69, 33.96], [6.11, 1.67, 33.93], [3.73, 2.3, 33.38], [0.81, 14.1, 33.12], [5.55, 14.24, 33.13], [3.17, 15.92, 32.68], [7.11, 3.86, 32.48], [3.7, 4.25, 32.15], [0.14, 0.07, 32.13], [2.36, 1.86, 31.54], [5.13, 1.97, 31.47], [7.0, 13.7, 31.29], [1.35, 14.82, 30.5], [4.06, 14.04, 30.33], [7.29, 2.08, 30.62], [3.45, 0.27, 30.35], [1.29, 4.0, 30.55], [6.21, 4.06, 29.96], [3.37, 4.47, 29.43], [1.73, 1.04, 29.21], [6.16, 0.06, 29.98], [4.01, 2.39, 29.04], [2.31, 13.22, 28.31]], "largest_force_eV_per_A": 0.062}, "notes_on_the_results": {"warnings": ["Ba₃W₂O₉'s bare levels, and so the dipole, are those of its partly filled plane, and may be far from a real surface's. So may the line-up, where the crystals hardly bond.", "BiF₃'s bare levels, and so the dipole, are those of its partly filled plane, and may be far from a real surface's. So may the line-up, where the crystals hardly bond.", "The joined cell has rearranged, moving an atom of F in BiF₃ by 2.7 Å, and another search could end elsewhere.", "The crystals have begun to react or mix, and the values include that. These atoms have lost at least half of their shortest bonds to their own crystal, and are bonded to the other: 2 F of BiF₃ (from Bi to Ba).", "The comparison with measurements had no search of the whole zone, and took every spin–orbit shift from r²SCAN, so it doesn't test how the edges of BiF₃ are found here."]}, "run_times": ["structure search with the learned potential PET-MAD and D3 (328 atoms): 1,871 s on 16 vCPUs (AMD EPYC).", "r²SCAN+rVV10 potentials and edges of a bulk crystal in our DFT code, 2 runs (16 to 28 atoms): 6 to 11 s each on 16 vCPUs (AMD EPYC, Intel Xeon).", "HSE06 band edges of a bulk crystal in our DFT code (28 atoms): 9 s on 60 vCPUs (AMD EPYC).", "HSE06 band edges of a bulk crystal in our DFT code (16 atoms): 12 s on 16 vCPUs (Intel Xeon).", "r²SCAN+rVV10 relaxation of a slab in our DFT code, 3 runs (160 to 328 atoms): 873 to 3,573 s each on 16 vCPUs (Intel Xeon).", "r²SCAN+rVV10 single point of a slab in our DFT code (328 atoms): 646 s on 60 vCPUs (Intel Xeon).", "r²SCAN+rVV10 single point of a slab in our DFT code, 2 runs (160 to 168 atoms): 221 to 398 s each on 16 vCPUs (Intel Xeon).", "HSE06 band edges of Ba₃W₂O₉, at listed points and over the zone, in our DFT code (28 atoms): 28 s on 16 vCPUs (AMD EPYC).", "HSE06 band edges of BiF₃, at listed points and over the zone, in our DFT code (16 atoms): 13 s on 16 vCPUs (AMD EPYC).", "HSE06 band edges of BiF₃ over the zone, without and with spin–orbit coupling, each started from r²SCAN, in our DFT code (16 atoms): 72 s on 16 vCPUs (Intel Xeon)."]}